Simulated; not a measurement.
{"series": "Ordered monolayers: R = 1H,1H,2H,2H-perfluorohexyl; 4H-SiC(0001), with one OH on each top Si atom; 2.44 molecules per nm²", "what_changes": "the head", "about": "These values are gathered from the members' own records, and the series may have further members that aren't given here. A pair of members is compared in the methods that have both. The methods disagree on it if two put it in opposite orders, each by more than any stated margin, and it's otherwise too close to tell if one is within that margin. Signs are counted likewise. A percentage is null where the mean size is within the margin. Agreement between methods doesn't show that they're right.", "quantities": [{"quantity": "the energy of the equation, per molecule, in eV", "methods_and_checks": ["Plane-wave PAW DFT in VASP 6.6.1, at 0 K with no vibrations. rev-vdW-DF2 relaxed the structures, and r²SCAN+rVV10, optB88-vdW and BEEF-vdW are single points on those. These calculations missed our marks against measured monolayers, as their changes of work function are off by 69 to 87%, mostly too negative, and their energies are unchecked. A second, harder search of 55 random layers found a packing over 0.1 eV lower for 3 of them, by up to 0.3 eV (16%). It moved their changes of work function, which depend strongly on the packing, by about 0.14 eV (12%) on average, and by up to 1.6 eV."], "members": [{"member": "O–H* + R–Si(OH)₃ → O–Si(OH)₂R* + H₂O", "rev-vdW-DF2": -0.95, "r²SCAN+rVV10": -1.06, "optB88-vdW": -1.32, "BEEF-vdW": -0.65}, {"member": "O–H* + R–SiMe₂(NMe₂) → O–SiMe₂R* + HNMe₂", "note": "This layer is overcrowded: in rev-vdW-DF2 that of 2.04 per nm², at -0.68 eV a molecule, is lower even per area.", "rev-vdW-DF2": -0.46, "r²SCAN+rVV10": -0.59, "optB88-vdW": -0.81, "BEEF-vdW": -0.28}], "agreement": {"margin": 0.1, "all methods": {"on_each_member's_sign": {"agree": 2, "disagree": 0}, "on_each_pair's_order": {"agree": 1, "disagree": 0}}, "r²SCAN+rVV10 against rev-vdW-DF2": {"on_each_member's_sign": {"agree": 2, "disagree": 0}, "on_each_pair's_order": {"agree": 1, "disagree": 0}, "mean_difference": -0.12, "mean_absolute_difference_as_percent_of_the_mean_size": 17.0, "mean_absolute_difference_in_changes_between_members_as_percent_of_their_mean_size": 4.1}, "optB88-vdW against rev-vdW-DF2": {"on_each_member's_sign": {"agree": 2, "disagree": 0}, "on_each_pair's_order": {"agree": 1, "disagree": 0}, "mean_difference": -0.36, "mean_absolute_difference_as_percent_of_the_mean_size": 51.1, "mean_absolute_difference_in_changes_between_members_as_percent_of_their_mean_size": 4.1}, "BEEF-vdW against rev-vdW-DF2": {"on_each_member's_sign": {"agree": 2, "disagree": 0}, "on_each_pair's_order": {"agree": 1, "disagree": 0}, "mean_difference": 0.24, "mean_absolute_difference_as_percent_of_the_mean_size": 34.0, "mean_absolute_difference_in_changes_between_members_as_percent_of_their_mean_size": 24.5}}}, {"quantity": "the change of work function, in eV", "methods_and_checks": ["Plane-wave PAW DFT in VASP 6.6.1, at 0 K with no vibrations. rev-vdW-DF2 relaxed the structures, and r²SCAN+rVV10, optB88-vdW and BEEF-vdW are single points on those. These calculations missed our marks against measured monolayers, as their changes of work function are off by 69 to 87%, mostly too negative, and their energies are unchecked. A second, harder search of 55 random layers found a packing over 0.1 eV lower for 3 of them, by up to 0.3 eV (16%). It moved their changes of work function, which depend strongly on the packing, by about 0.14 eV (12%) on average, and by up to 1.6 eV."], "members": [{"member": "O–H* + R–Si(OH)₃ → O–Si(OH)₂R* + H₂O", "rev-vdW-DF2": 1.41, "r²SCAN+rVV10": 1.45, "optB88-vdW": 1.41, "BEEF-vdW": 1.4}, {"member": "O–H* + R–SiMe₂(NMe₂) → O–SiMe₂R* + HNMe₂", "note": "This layer is overcrowded: in rev-vdW-DF2 that of 2.04 per nm², at -0.68 eV a molecule, is lower even per area.", "rev-vdW-DF2": 0.67, "r²SCAN+rVV10": 0.71, "optB88-vdW": 0.68, "BEEF-vdW": 0.69}], "agreement": {"margin": 0.3, "all methods": {"on_each_member's_sign": {"agree": 2, "disagree": 0}, "on_each_pair's_order": {"agree": 1, "disagree": 0}}, "r²SCAN+rVV10 against rev-vdW-DF2": {"on_each_member's_sign": {"agree": 2, "disagree": 0}, "on_each_pair's_order": {"agree": 1, "disagree": 0}, "mean_difference": 0.04, "mean_absolute_difference_as_percent_of_the_mean_size": 3.8, "mean_absolute_difference_in_changes_between_members_as_percent_of_their_mean_size": 0.0}, "optB88-vdW against rev-vdW-DF2": {"on_each_member's_sign": {"agree": 2, "disagree": 0}, "on_each_pair's_order": {"agree": 1, "disagree": 0}, "mean_difference": 0.005, "mean_absolute_difference_as_percent_of_the_mean_size": 0.5, "mean_absolute_difference_in_changes_between_members_as_percent_of_their_mean_size": 1.4}, "BEEF-vdW against rev-vdW-DF2": {"on_each_member's_sign": {"agree": 2, "disagree": 0}, "on_each_pair's_order": {"agree": 1, "disagree": 0}, "mean_difference": 0.005, "mean_absolute_difference_as_percent_of_the_mean_size": 1.4, "mean_absolute_difference_in_changes_between_members_as_percent_of_their_mean_size": 4.1}}}]}